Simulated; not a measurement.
{"formula": "Ca3In2Si4", "space_group": "C2/m", "property": "Bader charges", "method": {"name": "r²SCAN, with Bader's analysis of the density", "program": "our DFT code", "known_error": "In our tests on over 100 crystals, our DFT code's and VASP's mean charges of an element differed by 0.01 e in the median, and by about 0.3 e at most, in perchlorates, where our DFT code's match a calculation with all the electrons."}, "notes": ["Sites are numbered by element in the order of the structure's list, and are given only where an element's atoms differ by 0.05 e or more.", "A Bader charge is not an oxidation state: in a salt it's usually smaller, and in an alloy it also counts how the atoms share the space.", "Our own script averages the atoms' charges, and gives any maximum of the density on a bond between two like atoms of a non-metal or metalloid to those atoms.", "Electrons between the atoms, as in an electride, count as an atom's unless the density has a maximum there."], "structure": {"cell": {"a": 12.339, "b": 4.109, "c": 8.918, "beta": 111.67}, "sites": [["Ca", "2a", 0, 0, 0], ["Ca", "4i", 0.395, 0, 0.3104], ["In", "4i", 0.3021, 0, 0.6652], ["Si", "4i", 0.0875, 0, 0.394], ["Si", "4i", 0.2876, 0, 0.9596]], "relaxed_in": "r²SCAN", "starting_structure": "a guess, made by putting other elements into a structure that a learned potential had relaxed, and scaling its cell"}, "values": {"mean_charges_e": {"Ca": 1.37, "In": 0.07, "Si": -1.06}, "charges_of_unlike_sites_e": {"Ca1": 1.42, "Ca2": 1.35, "Si1": -1.2, "Si2": -0.93}, "mean_basin_volumes_Å3": {"Ca": 14.9, "In": 24.2, "Si": 29.3}}, "ground_state": {"method": "r²SCAN", "program": "our DFT code", "energy_above_hull_meV_per_atom": 143, "magnetic_order": "none"}, "run_times": {"this_property": ["Our DFT code, r²SCAN single point with Bader charges (9 atoms, 480 k-points): 12 s on 16 vCPUs (AMD EPYC)."]}}